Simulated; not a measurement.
{"material": "Fm-3m Al(111) on P6₃mc CdSe(11-20)", "family": "metals on semiconductors and insulators", "design": {"substrate": "CdSe", "film": "Al", "fit": 1}, "method": "One abrupt interface between two stoichiometric slabs in vacuum, at 0 K, with the film strained to the substrate. Indices are on the axes of each space group's standard setting. Each crystal was relaxed beforehand in r²SCAN+rVV10 in VASP. The learned potential PET-MAD ranked its faces and endings, and with D3 chose the arrangement, and but for magnetic metals and some other magnets set the film's thinning and inner displacements and each slab's far face, which DFT holds as they are. r²SCAN+rVV10 in our DFT code (PAW, 480 eV, dipole correction) relaxed up to 6 Å on each side of the interface, and the same atoms of each slab alone, for up to three pairs of endings. The values are those of the pair with the highest work of separation less the cost of its two cuts, which is the potential's less what the bare slabs gain in DFT. Band edges are those of the unstrained bulk crystals in HSE06, plus any spin–orbit shift from r²SCAN in VASP, lined up by the atoms' potentials in each slab's middle, and followed to the interface along any field there.", "check_against_measurements": {"summary": "The barriers were compared with published measurements on 249 pairs, whatever face was measured and with a pair's two barriers related by its measured gap, and were 0.45 eV off for electrons and 0.53 for holes (root mean square), with the largest misses on wide gaps. Their differences between two substrates under one metal beat predicting none, though for electrons only narrowly without the gaps of over 5 eV, but those between two metals on one substrate didn't: they were 0.44 eV off against 0.38, though 70% of those measured at 0.2 eV or more had the right sign. The works were compared with those of 62 pairs, mostly from liquid drops on ceramics or glass and then raised by 28% (the median by which the solid metals' calculated surface energies exceed their liquids' measured surface tensions), and were 0.76 J/m² too high on average, most of all on nitrides, SiC and diamond, and their differences were worse than predicting none (1.04 against 0.54 J/m²). The dipole is unchecked. Where two metals' barriers were calculated to differ by 0.65 eV or more, the measured difference was typically a third of that, so a ranking of metals is the calculation's, and may not hold in real contacts. The 25 electron barriers that were calculated at 0.6 eV or less, with 1.5 eV or more for holes, were 0.5 eV too low on average. About a fifth of the library was added after this comparison: most of its magnets, ordered alloys and semimetals, every crystal of over 24 atoms, and those with Pr, Nd or a noble gas. Eleven electron barriers with those metals, seven of them Cr's, were then 0.77 eV off, or 0.43 without Cr on BN, which was 2.2 eV too low. Three more were stopped unfinished.", "properties": {"electron barrier": {"bar": "missed, with an error in a change of substrate of 0.63 eV, against a bar of 0.40 and 1.31 for predicting no change", "least_change_taken_as_resolved": "0.65 eV"}, "hole barrier": {"bar": "missed, with an error in a change of substrate of 0.80 eV, against a bar of 0.40 and 1.71 for predicting no change", "least_change_taken_as_resolved": "0.8 eV"}}, "failed": {"a barrier's change between two metals on one substrate": "an error of 0.44 eV, against a bar of 0.40 and 0.38 for predicting no change", "work of separation": "an error in a change of 1.04 J/m², against a bar of 0.45 and 0.54 for predicting no change"}}, "known_limit": "Against measurements of liquid metals on crystals with a gap, this method's works of separation did worse than predicting no change. They are those of ideal, clean faces, and can be many times the measured ones, above all on diamond, SiC and nitrides.", "warnings": ["Nothing tests how far the two crystals would react in time, or whether this interface could be grown. Other faces, endings or oxygen contents can give very different values."], "caution": "Some of these results are doubtful; see the notes after them.", "substrate": {"formula": "CdSe", "space_group": "P6_3mc", "lattice_lengths_A": [4.328, 4.328, 7.049], "face": "(11-20)", "cells_in_the_ending": 1, "outer_planes_before_relaxing": "Cd₂Se₂, Cd₂Se₂ at 2.2 Å", "on_the_relaxed_bare_face": "each element's outermost atom lies at a depth of 0.0 Å for Se and 0.7 Å for Cd", "hse06_gap_eV": 1.46, "r2scan_rvv10_gap_without_spin_orbit_coupling_eV": 1.08, "spin_orbit_coupling_included": true, "bare_ionisation_energy_eV": 6.15, "bare_electron_affinity_eV": 4.69}, "film": {"formula": "Al", "space_group": "Fm-3m", "lattice_lengths_A": [3.978, 3.978, 3.978], "face": "(111)", "cells_in_the_ending": 1, "outer_planes_before_relaxing": "Al, Al at 2.3 Å", "note": "The lattice lengths are the unstrained crystal's, and the bare levels the strained film's.", "bare_work_function_eV": 4.14}, "fit": "15 cells of Al(111) on 2 of CdSe(11-20), with [13-4] along [1-101], in 105.7 Å² and 178 atoms; the film is strained by +2.6% and +0.2% in the plane and −0.9% along its normal", "values": {"electron_barrier_eV": -0.1, "hole_barrier_eV": 1.56, "work_of_separation_J_per_m2": 0.55, "shortest_distance_across_A": 2.51, "interface_dipole_eV": -0.44}, "standard_errors": {"electron_barrier_eV": 0.2, "hole_barrier_eV": 0.2, "interface_dipole_eV": 0.2}, "definitions": {"electron_barrier_eV": "The substrate's conduction edge less the Fermi level.", "hole_barrier_eV": "The Fermi level less the substrate's valence edge.", "work_of_separation_J_per_m2": "The energy to part the interface into two relaxed slabs, with the film still strained.", "shortest_distance_across_A": "The shortest distance between an atom of the substrate and one of the film.", "interface_dipole_eV": "How far joining raises the film's levels against the substrate's, from where a common vacuum level puts them.", "standard_errors": "Rough allowances for tied endings, a field in a slab, charge in r²SCAN's bands or a semimetal's gap on the k-mesh. They aren't statistical, and leave out the method's own error."}, "search": ["the learned potential PET-MAD, with D3's dispersion, relaxed 32 placings, and has a work of separation of 0.70 J/m² for this one", "CdSe ends, before relaxing and in one cell of its face, in Cd₂Se₂, Cd₂Se₂ at 2.2 Å"], "other_endings": [], "bonding": "shortest distance across 2.51 Å (Al–Se, the film's atom first); contacts within 1.17 times their covalent radii and 0.7 Å of both atoms' shortest: Al–Se 2.8 per nm² at 2.51–2.55 Å, Al–Cd 5.7 per nm² at 2.69–2.98 Å", "structure": {"cell_A": [[7.049, 7.497, 0.0], [-7.049, 7.497, 0.0], [0.0, 0.0, 50.4]], "symbols": "Cd Cd Se Se Cd Cd Se Se Cd Cd Se Se Cd Cd Se Se Cd Cd Se Se Cd Cd Se Se Cd Cd Se Se Cd Cd Se Se Cd Cd Se Se Cd Cd Se Se Cd Cd Se Se Cd Cd Se Se Cd Cd Se Se Cd Cd Se Se Cd Cd Se Se Cd Cd Se Se Cd Cd Se Se Cd Cd Se Se Cd Cd Se Se Cd Cd Se Se Cd Cd Se Se Cd Cd Se Se Al Al Al Al Al Al Al Al Al Al Al Al Al Al Al Al Al Al Al Al Al Al Al Al Al Al Al Al Al Al Al Al Al Al Al Al Al Al Al Al Al Al Al Al Al Al Al Al Al Al Al Al Al Al Al Al Al Al Al Al Al Al Al Al Al Al Al Al Al Al Al Al Al Al Al Al Al Al Al Al Al Al Al Al Al Al Al Al Al Al", "substrate_atoms": 88, "positions_from_the_learned_potential_A": [[-0.38, 12.06, 8.06], [-3.91, 10.42, 8.06], [4.26, 5.13, 7.36], [0.74, 2.36, 7.36], [-0.02, 8.74, 9.6], [3.5, 6.25, 9.6], [-2.7, 8.77, 9.7], [0.82, 6.22, 9.7], [-0.03, 12.48, 11.88], [-3.56, 10.01, 11.88], [4.36, 5.01, 11.81], [0.84, 2.48, 11.81], [-0.0, 8.75, 14.0], [3.52, 6.25, 14.0], [-2.65, 8.75, 14.0], [0.87, 6.25, 14.0], [-0.0, 12.5, 16.16], [-3.53, 10.0, 16.16], [4.39, 5.0, 16.16], [0.87, 2.5, 16.16], [-0.0, 8.75, 18.32], [3.52, 6.25, 18.32], [-2.65, 8.75, 18.32], [0.87, 6.25, 18.32], [-0.0, 12.5, 20.49], [-3.53, 10.0, 20.49], [4.39, 5.0, 20.49], [0.87, 2.5, 20.49], [-0.0, 8.75, 22.65], [3.52, 6.25, 22.65], [-2.65, 8.75, 22.65], [0.87, 6.25, 22.65], [0.03, 12.47, 24.79], [-3.53, 10.01, 24.78], [4.43, 4.98, 24.79], [0.88, 2.52, 24.83], [-0.07, 8.74, 27.01], [3.52, 6.23, 26.91], [-2.7, 8.75, 26.99], [0.89, 6.28, 26.9], [0.14, 12.7, 29.21], [-3.39, 9.69, 29.32], [4.35, 4.87, 29.02], [0.77, 2.25, 29.38], [-0.38, 4.56, 8.06], [3.14, 10.42, 8.06], [-2.79, 5.13, 7.36], [0.74, 9.86, 7.36], [-0.02, 1.24, 9.6], [-3.55, 6.25, 9.6], [4.35, 8.77, 9.7], [0.82, 13.71, 9.7], [-0.03, 4.98, 11.88], [3.49, 10.01, 11.88], [-2.69, 5.01, 11.81], [0.84, 9.98, 11.81], [-0.0, 1.25, 14.0], [-3.53, 6.25, 14.0], [4.39, 8.75, 14.0], [0.87, 13.74, 14.0], [-0.0, 5.0, 16.16], [3.52, 10.0, 16.16], [-2.65, 5.0, 16.16], [0.87, 10.0, 16.16], [-0.0, 1.25, 18.32], [-3.53, 6.25, 18.32], [4.39, 8.75, 18.32], [0.87, 13.74, 18.32], [-0.0, 5.0, 20.49], [3.52, 10.0, 20.49], [-2.65, 5.0, 20.49], [0.87, 10.0, 20.49], [-0.0, 1.25, 22.65], [-3.53, 6.25, 22.65], [4.39, 8.75, 22.65], [0.87, 13.74, 22.65], [-0.03, 5.0, 24.77], [3.5, 9.98, 24.8], [-2.67, 4.98, 24.81], [0.86, 9.97, 24.84], [0.03, 1.26, 26.96], [-3.52, 6.26, 26.95], [4.44, 8.7, 26.95], [0.89, 13.77, 26.96], [0.22, 5.03, 29.08], [3.79, 9.73, 29.23], [-2.48, 4.89, 28.96], [1.05, 10.14, 28.97], [-0.74, 9.59, 43.04], [0.67, 8.75, 40.74], [0.67, 10.4, 38.47], [-0.74, 9.57, 36.19], [0.67, 8.73, 33.92], [0.63, 10.22, 31.42], [0.67, 7.09, 43.04], [2.08, 6.25, 40.74], [2.08, 7.9, 38.47], [0.67, 7.07, 36.19], [2.09, 6.21, 33.95], [2.1, 7.81, 31.7], [2.08, 4.6, 43.04], [3.49, 3.75, 40.74], [3.49, 5.4, 38.47], [2.08, 4.57, 36.19], [3.52, 3.77, 33.94], [3.51, 5.41, 31.34], [-3.56, 9.59, 43.04], [-2.14, 8.75, 40.74], [-2.15, 10.4, 38.47], [-3.56, 9.57, 36.19], [-2.17, 8.68, 33.93], [-2.1, 10.34, 31.76], [-2.15, 7.09, 43.04], [-0.73, 6.25, 40.74], [-0.74, 7.9, 38.47], [-2.15, 7.07, 36.19], [-0.75, 6.21, 33.93], [-0.77, 7.8, 31.69], [-0.74, 4.6, 43.04], [0.67, 3.75, 40.74], [0.67, 5.4, 38.47], [-0.74, 4.57, 36.19], [0.66, 3.71, 33.92], [0.73, 5.37, 31.69], [0.67, 2.1, 43.04], [-4.96, 8.75, 40.74], [2.08, 2.9, 38.47], [0.67, 2.07, 36.19], [-4.98, 8.72, 33.89], [2.13, 2.93, 31.74], [-4.96, 7.09, 43.04], [-3.55, 6.25, 40.74], [-3.56, 7.9, 38.47], [-4.97, 7.07, 36.19], [-3.55, 6.21, 33.91], [-3.6, 7.85, 31.6], [-3.56, 4.6, 43.04], [-2.14, 3.75, 40.74], [-2.15, 5.4, 38.47], [-3.56, 4.57, 36.19], [-2.15, 3.76, 33.94], [-2.18, 5.41, 31.38], [4.9, 9.59, 43.04], [-0.73, 1.25, 40.74], [-0.74, 2.9, 38.47], [4.9, 9.57, 36.19], [-0.72, 1.23, 33.89], [-0.77, 2.91, 31.63], [6.31, 7.09, 43.04], [0.67, 13.75, 40.74], [-6.38, 7.9, 38.47], [6.31, 7.07, 36.19], [0.68, 13.73, 33.92], [-6.4, 7.87, 31.51], [0.67, 12.09, 43.04], [2.08, 11.25, 40.74], [-4.97, 5.4, 38.47], [0.67, 12.07, 36.19], [2.03, 11.22, 33.95], [-5.03, 5.39, 31.64], [2.08, 9.59, 43.04], [3.49, 8.75, 40.74], [3.49, 10.4, 38.47], [2.08, 9.57, 36.19], [3.51, 8.7, 33.92], [3.45, 10.42, 31.81], [3.49, 7.09, 43.04], [4.9, 6.25, 40.74], [4.9, 7.9, 38.47], [3.49, 7.07, 36.19], [4.87, 6.24, 33.92], [4.89, 7.92, 31.58], [-2.15, 12.09, 43.04], [-0.73, 11.25, 40.74], [-0.74, 12.9, 38.47], [-2.15, 12.07, 36.19], [-0.72, 11.21, 33.97], [-0.77, 12.88, 31.77]], "relaxed_positions_A": [[-0.38, 12.06, 8.06], [-3.91, 10.42, 8.06], [4.26, 5.13, 7.36], [0.74, 2.36, 7.36], [-0.02, 8.74, 9.6], [3.5, 6.25, 9.6], [-2.7, 8.77, 9.7], [0.82, 6.22, 9.7], [-0.03, 12.48, 11.88], [-3.56, 10.01, 11.88], [4.36, 5.01, 11.81], [0.84, 2.48, 11.81], [-0.0, 8.75, 14.0], [3.52, 6.25, 14.0], [-2.65, 8.75, 14.0], [0.87, 6.25, 14.0], [-0.0, 12.5, 16.16], [-3.53, 10.0, 16.16], [4.39, 5.0, 16.16], [0.87, 2.5, 16.16], [-0.0, 8.75, 18.32], [3.52, 6.25, 18.32], [-2.65, 8.75, 18.32], [0.87, 6.25, 18.32], [-0.0, 12.5, 20.49], [-3.53, 10.0, 20.49], [4.39, 5.0, 20.49], [0.87, 2.5, 20.49], [-0.0, 8.75, 22.65], [3.52, 6.25, 22.65], [-2.65, 8.75, 22.65], [0.87, 6.25, 22.65], [0.03, 12.46, 24.8], [-3.52, 10.0, 24.81], [4.43, 4.98, 24.77], [0.88, 2.53, 24.8], [-0.06, 8.74, 27.02], [3.51, 6.25, 26.88], [-2.69, 8.73, 26.99], [0.88, 6.27, 26.9], [0.01, 12.69, 29.17], [-3.42, 9.72, 29.31], [4.26, 4.9, 29.0], [0.77, 2.18, 29.31], [-0.38, 4.56, 8.06], [3.14, 10.42, 8.06], [-2.79, 5.13, 7.36], [0.74, 9.86, 7.36], [-0.02, 1.24, 9.6], [-3.55, 6.25, 9.6], [4.35, 8.77, 9.7], [0.82, 13.71, 9.7], [-0.03, 4.98, 11.88], [3.49, 10.01, 11.88], [-2.69, 5.01, 11.81], [0.84, 9.98, 11.81], [-0.0, 1.25, 14.0], [-3.53, 6.25, 14.0], [4.39, 8.75, 14.0], [0.87, 13.74, 14.0], [-0.0, 5.0, 16.16], [3.52, 10.0, 16.16], [-2.65, 5.0, 16.16], [0.87, 10.0, 16.16], [-0.0, 1.25, 18.32], [-3.53, 6.25, 18.32], [4.39, 8.75, 18.32], [0.87, 13.74, 18.32], [-0.0, 5.0, 20.49], [3.52, 10.0, 20.49], [-2.65, 5.0, 20.49], [0.87, 10.0, 20.49], [-0.0, 1.25, 22.65], [-3.53, 6.25, 22.65], [4.39, 8.75, 22.65], [0.87, 13.74, 22.65], [-0.05, 5.0, 24.78], [3.48, 10.0, 24.8], [-2.69, 4.99, 24.81], [0.85, 9.96, 24.83], [0.02, 1.24, 26.92], [-3.52, 6.23, 26.99], [4.43, 8.71, 26.91], [0.89, 13.76, 26.95], [0.28, 4.96, 29.07], [3.78, 9.75, 29.21], [-2.43, 4.88, 28.96], [1.04, 10.18, 28.93], [-0.73, 9.6, 43.05], [0.68, 8.76, 40.75], [0.68, 10.41, 38.48], [-0.73, 9.58, 36.2], [0.67, 8.72, 33.94], [0.65, 10.23, 31.41], [0.68, 7.11, 43.05], [2.09, 6.26, 40.75], [2.08, 7.91, 38.48], [0.68, 7.08, 36.2], [2.09, 6.22, 33.95], [2.12, 7.84, 31.69], [2.09, 4.61, 43.05], [3.5, 3.76, 40.75], [3.49, 5.41, 38.48], [2.08, 4.58, 36.2], [3.52, 3.75, 33.94], [3.52, 5.41, 31.39], [-3.55, 9.6, 43.05], [-2.14, 8.76, 40.75], [-2.14, 10.41, 38.48], [-3.55, 9.58, 36.2], [-2.16, 8.7, 33.95], [-2.08, 10.32, 31.75], [-2.14, 7.11, 43.05], [-0.73, 6.26, 40.75], [-0.73, 7.91, 38.48], [-2.14, 7.08, 36.2], [-0.74, 6.21, 33.93], [-0.77, 7.83, 31.68], [-0.73, 4.61, 43.05], [0.68, 3.76, 40.75], [0.68, 5.41, 38.48], [-0.73, 4.58, 36.2], [0.67, 3.73, 33.96], [0.72, 5.4, 31.7], [0.68, 2.11, 43.05], [-4.96, 8.76, 40.75], [2.08, 2.91, 38.48], [0.68, 2.08, 36.2], [-4.96, 8.74, 33.92], [2.11, 2.93, 31.75], [-4.96, 7.11, 43.05], [-3.55, 6.26, 40.75], [-3.55, 7.91, 38.48], [-4.96, 7.08, 36.2], [-3.54, 6.21, 33.93], [-3.58, 7.84, 31.62], [-3.55, 4.61, 43.05], [-2.14, 3.76, 40.75], [-2.14, 5.41, 38.48], [-3.55, 4.58, 36.2], [-2.15, 3.76, 33.95], [-2.18, 5.4, 31.42], [4.91, 9.6, 43.05], [-0.73, 1.26, 40.75], [-0.73, 2.91, 38.48], [4.9, 9.58, 36.2], [-0.74, 1.24, 33.93], [-0.75, 2.91, 31.68], [6.32, 7.11, 43.05], [0.68, 13.76, 40.75], [-6.37, 7.91, 38.48], [6.31, 7.08, 36.2], [0.68, 13.74, 33.94], [-6.39, 7.88, 31.55], [0.68, 12.1, 43.05], [2.09, 11.26, 40.75], [-4.96, 5.41, 38.48], [0.68, 12.08, 36.2], [2.04, 11.22, 33.97], [-5.01, 5.39, 31.67], [2.09, 9.6, 43.05], [3.5, 8.76, 40.75], [3.49, 10.41, 38.48], [2.08, 9.58, 36.2], [3.51, 8.7, 33.96], [3.45, 10.39, 31.82], [3.5, 7.11, 43.05], [4.91, 6.26, 40.75], [4.9, 7.91, 38.48], [3.49, 7.08, 36.2], [4.88, 6.23, 33.93], [4.9, 7.92, 31.59], [-2.14, 12.1, 43.05], [-0.73, 11.26, 40.75], [-0.73, 12.91, 38.48], [-2.14, 12.08, 36.2], [-0.71, 11.2, 33.98], [-0.74, 12.88, 31.78]], "largest_force_eV_per_A": 0.025}, "notes_on_the_results": {"warnings": ["The Fermi level has reached r²SCAN's own conduction band, whose carriers hold it back, so the barriers are less sure. The edges are read just behind the relaxed atoms.", "A negative barrier's size isn't reliable, since the edges were corrected after the charge had settled, and the k-mesh misses the band's extremum. It means that there is little or no barrier, and that the other is about the gap."]}, "run_times": ["structure search with the learned potential PET-MAD and D3 (178 atoms): 171 s on 16 vCPUs (AMD EPYC).", "r²SCAN+rVV10 potentials and edges of a bulk crystal in our DFT code (4 atoms): 6 s on 16 vCPUs (AMD EPYC).", "HSE06 band edges of a bulk crystal in our DFT code (4 atoms): 26 s on 16 vCPUs (Intel Xeon).", "r²SCAN+rVV10 relaxation of a slab in our DFT code, 3 runs (88 to 178 atoms): 31 to 448 s each on 16 vCPUs (AMD EPYC).", "r²SCAN+rVV10 single point of a slab in our DFT code (178 atoms): 347 s on 60 vCPUs (AMD EPYC).", "r²SCAN+rVV10 single point of a slab in our DFT code, 2 runs (88 to 90 atoms): 24 to 282 s each on 16 vCPUs (AMD EPYC)."]}